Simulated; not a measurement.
{"subject": "a clean grain boundary", "material": "Si (diamond)", "boundary": "Σ9 (5 5 11)/(1 1 13)[1-10] asymmetric tilt boundary", "method": "Plane-wave PAW DFT in our DFT code, at 0 K, without vibrations or spin–orbit coupling. The cell is a periodic bicrystal of 396 atoms, with two equivalent boundaries about 21 Å apart. r²SCAN relaxed its atoms (to 0.01 eV/Å, from a shaken start in place of the program's test for saddles) and its third vector, with the other two held at r²SCAN's bulk lattice. The boundary's energy is the bicrystal's excess over the perfect crystal, on the same k-points in the plane. The work of separation is the energy to part one boundary into two faces in the same repeat, so it has no plastic work and no larger reconstruction. The faces are as the cut leaves them, and may keep part of the boundary. r²SCAN relaxed the faces on a coarser mesh, and their energy is on the bicrystal's. The values in HSE06 and PBEsol are single points on r²SCAN's structures, scaled evenly to each method's own bulk volume. The bicrystal's mesh has 3 k-points, a Gaussian smearing of 0.01 eV is extrapolated to none, and the smooth cutoff's middle is 450 eV in r²SCAN, 300 eV in HSE06 and 450 eV in PBEsol. The search for lower electronic states was on for these energies.", "search": "Potentials only proposed the structures. 10,202 trials, many with annealing, varied the grains' slide and the boundary's number of atoms, in repeats of up to 2 coincidence cells. Most ran on Tersoff's and Kumagai's potentials for silicon, scaled to this lattice, and the learned potential PET-MAD ranked the best. The first two searches, which were independent, did not end on the same energy. r²SCAN relaxed 3 candidates, and this is the lowest that ended soundly, or the simplest within 0.003 J/m² plus 0.7% of it. The cut is the weakest that the potential found among 150 flat and wavy ones, with the two weakest compared in r²SCAN.", "lab_check": "Our energies of semiconductors' boundaries have no lab check, as we found no usable measurement in Si or Ge.", "our_tests": "These are of samples from all our crystals. Of 62 boundaries searched again, about three times as long and from other seeds, 4 fell by 3 to 5% in energy and no other by over 1%. In 30, grains 1.7 times as thick changed the energy by 1.3% on average (at most 6.5%), and the excess volume by 0.03 Å (10% of its mean). Relaxing 13 again, with no symmetry and the program's own tolerances and test for saddles, left 12 within 0.5%, while one grain of the other transformed. On six, VASP's r²SCAN was within 3% of our DFT code's in the work of separation, and in the energy within 4%, or 0.003 J/m² for a twin of 0.02.", "doubts": ["Its work of separation is an upper bound, as a larger repeat or a further search may find a weaker cut.", "Some of these results are doubtful; see the notes after them."], "geometry": {"disorientation_deg": 38.9, "lower_grain's_directions": {"x": "[1-10]", "y": "[11 11 -10]"}, "r²SCAN_lattice_constants_A": [5.444, 5.444, 5.444], "in_series": ["the misorientation of the (114) twin, on other planes through [1-10], at 13.3° (the plane's inclination to (114))"]}, "boundary_energy_J_m2": {"r²SCAN": 0.541, "HSE06": 0.518, "PBEsol": 0.45}, "work_of_separation_J_m2": {"r²SCAN": 2.65, "HSE06": 2.66, "PBEsol": 2.48}, "agreement": "The methods agree on the sign of the boundary's energy, and span 17% of r²SCAN's value. The methods agree on the sign of the work of separation, and span 7% of r²SCAN's value.", "r²SCAN_plain_faces": {"about": "r²SCAN relaxed the perfect crystal's slab, 14 Å thick or more and in its smallest repeat, at the flat cut on this plane that the potential found weakest. Where the grains' planes differ, it's the mean of their two slabs. They weren't rebuilt, and here lie well above the faces that the boundary's own cut leaves. The work to those faces is the work of that cleaving less the boundary's energy.", "work_of_cleaving_the_perfect_crystal_J_m2": 3.55, "work_of_separation_to_those_faces_J_m2": 3.01}, "r²SCAN_form": {"about": "A bond joins atoms within 2.95 Å. An atom is disturbed if its nearest shells, of twelve or more atoms, lie, as a root mean square, over a tenth of the shortest bond from their places in either grain. A hole's radius is the distance from its middle to the nearest nucleus. Counts are for one boundary.", "excess_volume_A3_per_A2": 0.42, "repeat_in_coincidence_cells": 2, "repeat's_area_A2": 193.8, "the_boundary's_plane_is": "no mirror or glide plane", "disturbed_atoms_per_nm2": 52.6, "net_bonds_missing_per_nm2": 0.0, "bonds_cut_in_separation_per_nm2": 9.3, "shortest_distances_A": {"bicrystal": {"Si–Si": 2.3}, "bulk": {"Si–Si": 2.36}}, "roomiest_hole's_radius_A": {"bicrystal": 2.93, "bulk": 2.36}}, "r²SCAN_sites": {"about": "The 12 most disturbed of the boundary's unlike sites, and then the bulk's.", "columns": ["element", "height_over_the_boundary_A", "in_each_repeat", "bonds", "shortest_bond_A", "mean_bond_A", "voronoi_volume_A3"], "rows": [["Si", 0.46, 1, 4, 2.38, 2.43, 23.3], ["Si", 0.46, 1, 4, 2.38, 2.43, 23.3], ["Si", 0.7, 1, 4, 2.39, 2.41, 22.7], ["Si", 0.84, 1, 4, 2.37, 2.39, 22.0], ["Si", -0.3, 1, 4, 2.4, 2.41, 21.8], ["Si", -0.32, 1, 4, 2.4, 2.41, 21.8], ["Si", 0.12, 1, 4, 2.39, 2.4, 21.8], ["Si", 0.13, 1, 4, 2.39, 2.4, 22.3], ["Si", -2.02, 1, 4, 2.36, 2.4, 22.2], ["Si", -1.97, 1, 4, 2.37, 2.41, 22.8], ["Si", -0.18, 1, 4, 2.35, 2.36, 20.2], ["Si", 0.26, 1, 4, 2.35, 2.37, 21.0], ["Si", "bulk", null, 4, 2.36, 2.36, 20.2]]}, "band_edges_eV": {"about": "The bicrystal's levels are of its sampled k-points alone, which can miss their extremes by tenths of an eV, and a level within about 0.05 eV of an edge can't be told from it. The grains' edges are the perfect crystal's, aligned by the potentials at the atoms in their middles, and where the grains differ, the edge nearer to midgap is taken, and their offset alone narrows the cell's gap. A level beyond its edge, or a gap wider than the crystal's, comes from that sampling or the thin grains, and means only that no level was found in the gap there.", "r²SCAN": {"gap": 0.96, "the_perfect_crystal's_gap": 0.79, "highest_filled_level_over_the_valence_edge": -0.09, "lowest_empty_level_over_the_conduction_edge": 0.08}, "HSE06": {"gap": 1.32, "the_perfect_crystal's_gap": 1.14, "highest_filled_level_over_the_valence_edge": -0.09, "lowest_empty_level_over_the_conduction_edge": 0.1}, "PBEsol": {"gap": 0.66, "the_perfect_crystal's_gap": 0.48, "highest_filled_level_over_the_valence_edge": -0.1, "lowest_empty_level_over_the_conduction_edge": 0.08}}, "r²SCAN_other_forms": [{"repeat_in_coincidence_cells": 2, "boundary_energy_J_m2": 0.55, "excess_volume_A3_per_A2": 0.46}, {"repeat_in_coincidence_cells": 2, "boundary_energy_J_m2": 0.586, "excess_volume_A3_per_A2": 0.28}], "r²SCAN_structure": {"about": "The relaxed bicrystal, in Cartesian Å. One boundary lies at z = 21.03, and the other at about -1.", "cell": [[7.699, 0.0, 0.0], [1.925, 25.17, 0.0], [1.968, -5.024, 42.066]], "atoms": ["Si 2.90 13.04 0.00", "Si 6.09 3.78 0.08", "Si 3.52 3.79 0.08", "Si 2.96 1.47 0.35", "Si 6.66 1.47 0.35", "Si 4.13 19.52 0.65", "Si 1.66 19.43 0.69", "Si 8.74 17.14 0.83", "Si 4.76 17.24 0.89", "Si 4.86 8.01 1.18", "Si 0.91 8.03 1.20", "Si 2.88 23.72 1.38", "Si 6.73 23.60 1.42", "Si 5.52 10.26 1.44", "Si 7.96 10.28 1.44", "Si 0.96 0.92 1.50", "Si 4.81 0.75 1.61", "Si 6.75 16.55 1.95", "Si 2.90 16.37 2.03", "Si 6.73 14.17 2.05", "Si 2.90 14.04 2.14", "Si 2.95 4.80 2.22", "Si 2.90 7.22 2.22", "Si 6.73 7.06 2.25", "Si 6.67 4.71 2.25", "Si 8.69 22.87 2.53", "Si 4.78 22.89 2.54", "Si 4.74 20.53 2.71", "Si 8.73 20.51 2.73", "Si 8.63 13.46 3.26", "Si 4.85 13.45 3.27", "Si 0.98 4.06 3.38", "Si 4.89 11.12 3.49", "Si 8.58 11.14 3.50", "Si 4.79 4.08 3.53", "Si 0.97 1.73 3.68", "Si 4.80 1.72 3.72", "Si 6.73 19.80 3.83", "Si 2.89 19.79 3.99", "Si 6.75 17.46 4.11", "Si 2.88 17.43 4.13", "Si 2.89 10.34 4.43", "Si 2.89 7.99 4.47", "Si 6.74 7.96 4.47", "Si 6.74 10.33 4.65", "Si 8.67 23.76 4.77", "Si 4.81 23.76 4.78", "Si 6.74 0.97 4.81", "Si 2.88 0.95 4.82", "Si 4.82 16.73 5.27", "Si 8.66 16.74 5.29", "Si 8.65 14.39 5.40", "Si 4.82 14.38 5.40", "Si 0.97 7.26 5.62", "Si 4.81 7.26 5.63", "Si 0.96 4.91 5.63", "Si 4.81 4.92 5.73", "Si 6.74 23.04 5.95", "Si 2.89 23.04 5.97", "Si 6.74 20.69 6.06", "Si 2.89 20.69 6.16", "Si 2.89 13.62 6.50", "Si 6.74 13.61 6.51", "Si 2.89 11.25 6.61", "Si 6.74 11.26 6.76", "Si 2.87 4.17 6.84", "Si 6.75 4.17 6.85", "Si 6.74 1.82 7.01", "Si 2.88 1.82 7.01", "Si 8.64 19.97 7.28", "Si 4.83 19.98 7.30", "Si 4.82 17.63 7.45", "Si 8.66 17.63 7.45", "Si 8.69 10.50 7.78", "Si 4.78 10.51 7.79", "Si 8.66 8.14 7.81", "Si 4.81 8.15 7.81", "Si 4.81 1.10 8.16", "Si 0.96 1.10 8.17", "Si 6.74 23.91 8.17", "Si 2.89 23.91 8.18", "Si 2.89 16.88 8.58", "Si 6.74 16.88 8.59", "Si 6.74 14.52 8.65", "Si 2.89 14.52 8.67", "Si 2.89 7.40 8.94", "Si 6.74 7.41 8.95", "Si 2.88 5.05 9.04", "Si 6.75 5.05 9.06", "Si 8.66 23.20 9.34", "Si 4.81 23.20 9.35", "Si 8.65 20.85 9.48", "Si 4.82 20.85 9.51", "Si 4.83 13.76 9.77", "Si 8.65 13.76 9.78", "Si 8.67 11.41 9.94", "Si 4.80 11.41 9.94", "Si 4.80 4.32 10.20", "Si 0.97 4.32 10.23", "Si 4.81 1.97 10.36", "Si 0.96 1.97 10.37", "Si 2.88 20.12 10.65", "Si 6.75 20.12 10.67", "Si 2.89 17.76 10.76", "Si 6.74 17.77 10.77", "Si 6.74 10.66 11.04", "Si 2.89 10.65 11.06", "Si 2.89 8.29 11.12", "Si 6.73 8.29 11.13", "Si 6.74 1.26 11.53", "Si 2.89 1.26 11.54", "Si 6.74 -1.10 11.54", "Si 2.89 -1.10 11.56", "Si 4.82 17.02 11.90", "Si 8.66 17.03 11.90", "Si 4.84 14.66 11.92", "Si 8.63 14.67 11.93", "Si 8.67 7.54 12.26", "Si 4.81 7.54 12.27", "Si 4.79 5.19 12.41", "Si 8.68 5.20 12.43", "Si 6.75 23.35 12.70", "Si 2.88 23.35 12.70", "Si 2.87 21.00 12.87", "Si 6.76 21.00 12.87", "Si 2.89 13.91 12.95", "Si 6.74 13.92 13.10", "Si 2.88 11.56 13.20", "Si 6.74 11.55 13.21", "Si 6.73 4.48 13.55", "Si 2.89 4.48 13.65", "Si 6.74 2.13 13.75", "Si 2.89 2.13 13.76", "Si 4.82 20.25 13.98", "Si 8.66 20.26 14.08", "Si 4.81 17.91 14.09", "Si 8.66 17.91 14.10", "Si 4.80 10.79 14.31", "Si 8.67 10.78 14.31", "Si 8.67 8.43 14.42", "Si 4.80 8.44 14.44", "Si 4.82 -0.95 14.89", "Si 0.96 -0.97 14.90", "Si 4.82 1.41 14.93", "Si 0.96 1.41 14.94", "Si 2.89 14.84 15.06", "Si 2.89 17.21 15.24", "Si 6.74 17.18 15.24", "Si 6.74 14.83 15.28", "Si 6.74 7.74 15.58", "Si 2.88 7.72 15.60", "Si 6.73 5.38 15.72", "Si 2.89 5.37 15.88", "Si 2.90 -1.72 15.99", "Si 6.73 -1.73 16.03", "Si 4.83 21.09 16.18", "Si 8.74 14.03 16.21", "Si 4.73 14.05 16.22", "Si 8.65 21.11 16.33", "Si 4.77 11.73 16.44", "Si 8.70 11.71 16.45", "Si 8.59 4.66 16.98", "Si 4.88 4.64 17.00", "Si 4.84 2.28 17.17", "Si 8.64 2.30 17.18", "Si 2.95 20.46 17.46", "Si 2.90 18.11 17.46", "Si 6.73 17.95 17.49", "Si 6.67 20.37 17.49", "Si 6.72 11.13 17.57", "Si 2.89 11.00 17.66", "Si 6.72 8.80 17.68", "Si 2.88 8.62 17.76", "Si 2.89 -0.75 18.10", "Si 6.74 -0.92 18.21", "Si 9.36 14.89 18.27", "Si 4.10 14.91 18.27", "Si 2.89 1.57 18.30", "Si 6.74 1.45 18.33", "Si 8.71 17.14 18.51", "Si 4.76 17.16 18.53", "Si 4.87 7.93 18.82", "Si 8.58 8.03 18.88", "Si 7.97 5.74 19.02", "Si 5.50 5.66 19.06", "Si 1.04 -1.47 19.36", "Si 4.74 -1.47 19.36", "Si 3.53 21.39 19.63", "Si 6.11 21.39 19.63", "Si 6.73 12.13 19.71", "Si 2.92 12.00 19.83", "Si 8.72 13.39 19.96", "Si 4.77 13.45 19.97", "Si 2.89 1.52 20.71", "Si 6.76 1.48 20.74", "Si 8.67 17.17 20.86", "Si 4.81 17.38 20.88", "Si 4.85 8.89 20.95", "Si 8.64 8.99 21.07", "Si 8.69 0.12 21.15", "Si 8.61 4.97 21.15", "Si 4.81 0.14 21.16", "Si 4.89 4.91 21.29", "Si 6.69 10.35 21.29", "Si 2.95 10.23 21.34", "Si 9.95 20.54 21.49", "Si 7.39 20.55 21.50", "Si 4.82 15.09 21.66", "Si 8.67 14.95 21.69", "Si 2.85 3.69 21.74", "Si 6.81 18.25 21.82", "Si 2.82 18.25 21.83", "Si 6.80 3.61 21.87", "Si 8.66 7.05 22.43", "Si 4.85 7.02 22.44", "Si 6.73 14.94 22.99", "Si 2.91 14.95 22.99", "Si 8.67 -0.97 23.28", "Si 4.84 -0.95 23.29", "Si 6.05 11.06 23.43", "Si 3.59 11.05 23.45", "Si 10.54 21.75 23.46", "Si 6.82 21.76 23.46", "Si 2.91 7.24 23.77", "Si 6.76 7.24 23.80", "Si 6.76 17.11 23.91", "Si 2.88 17.11 23.92", "Si 2.24 3.53 24.08", "Si 7.46 3.51 24.15", "Si 2.95 13.11 24.42", "Si 6.69 13.12 24.43", "Si 2.90 -0.37 24.51", "Si 6.77 -0.35 24.53", "Si 4.83 21.23 24.70", "Si 8.68 21.29 24.87", "Si 6.69 9.32 24.90", "Si 2.97 9.31 24.91", "Si 4.83 17.30 25.23", "Si 8.67 17.31 25.26", "Si 2.85 5.48 25.30", "Si 6.83 5.48 25.32", "Si 2.87 1.75 25.53", "Si 6.83 1.75 25.58", "Si 8.67 13.30 25.70", "Si 4.82 13.38 25.82", "Si 2.90 -2.05 26.13", "Si 8.68 9.55 26.17", "Si 6.76 -1.98 26.21", "Si 4.83 19.41 26.28", "Si 4.83 9.44 26.32", "Si 8.68 19.40 26.33", "Si 4.84 5.60 26.60", "Si 8.70 5.72 26.72", "Si 8.67 15.45 26.76", "Si 4.83 15.51 26.82", "Si 4.84 1.92 26.88", "Si 8.71 1.86 27.00", "Si 8.68 11.60 27.32", "Si 4.83 11.58 27.35", "Si 4.81 -1.89 27.48", "Si 8.70 -1.90 27.50", "Si 6.74 19.51 27.69", "Si 10.61 19.51 27.69", "Si 8.69 7.80 27.78", "Si 4.84 7.66 27.81", "Si 2.89 15.63 28.14", "Si 6.76 15.62 28.15", "Si 4.83 3.88 28.19", "Si 8.70 3.90 28.21", "Si 4.83 0.20 28.53", "Si 8.71 0.16 28.62", "Si 6.76 11.76 28.67", "Si 2.90 11.76 28.67", "Si 6.75 21.49 28.97", "Si 10.61 21.47 29.00", "Si 6.77 7.89 29.13", "Si 2.91 7.90 29.14", "Si 6.75 17.71 29.24", "Si 10.60 17.71 29.25", "Si 6.76 4.05 29.56", "Si 2.92 4.05 29.57", "Si 2.90 13.88 29.73", "Si 6.75 13.86 29.75", "Si 6.75 0.32 29.91", "Si 2.94 0.32 29.93", "Si 6.75 9.98 30.21", "Si 2.92 10.00 30.23", "Si 6.74 -3.55 30.32", "Si 2.92 -3.55 30.34", "Si 8.67 17.84 30.61", "Si 4.83 17.83 30.61", "Si 2.90 6.12 30.69", "Si 6.77 6.12 30.69", "Si 4.82 14.03 31.09", "Si 8.69 14.02 31.09", "Si 6.76 2.31 31.16", "Si 2.92 2.31 31.17", "Si 6.75 -1.47 31.44", "Si 2.92 -1.47 31.45", "Si 8.68 10.15 31.55", "Si 4.84 10.17 31.56", "Si 8.66 19.83 31.84", "Si 4.85 19.83 31.87", "Si 4.84 6.29 32.03", "Si 8.69 6.27 32.05", "Si 8.68 16.10 32.21", "Si 4.83 16.10 32.22", "Si 8.69 2.44 32.53", "Si 4.84 2.44 32.54", "Si 8.68 12.25 32.64", "Si 4.83 12.26 32.64", "Si 8.68 -1.33 32.78", "Si 4.84 -1.34 32.80", "Si 4.84 8.39 33.11", "Si 8.69 8.38 33.11", "Si 10.58 19.98 33.16", "Si 6.77 19.94 33.25", "Si 10.60 16.25 33.57", "Si 6.76 16.26 33.58", "Si 4.83 4.53 33.63", "Si 8.71 4.52 33.64", "Si 6.76 12.49 33.97", "Si 2.90 12.35 34.00", "Si 8.68 0.64 34.09", "Si 4.85 0.64 34.09", "Si 8.67 -3.13 34.27", "Si 4.85 -3.14 34.30", "Si 6.76 8.57 34.43", "Si 2.91 8.55 34.46", "Si 10.58 18.29 34.77", "Si 6.76 18.22 34.90", "Si 6.77 4.63 34.96", "Si 2.92 4.69 35.02", "Si 10.60 14.43 35.06", "Si 6.76 14.55 35.17", "Si 2.92 0.74 35.44", "Si 6.76 10.71 35.45", "Si 6.76 0.74 35.50", "Si 2.91 -3.04 35.57", "Si 2.91 10.60 35.61", "Si 6.77 -2.97 35.65", "Si 6.77 6.76 35.96", "Si 2.92 6.85 36.08", "Si 4.76 18.40 36.20", "Si 8.72 18.39 36.25", "Si 4.76 14.67 36.46", "Si 8.74 14.67 36.48", "Si 2.92 2.84 36.52", "Si 6.77 2.84 36.55", "Si 8.62 10.84 36.86", "Si 4.90 10.82 36.88", "Si 2.91 -1.14 36.91", "Si 6.76 -1.08 37.08", "Si 4.82 20.50 37.25", "Si 8.69 20.52 37.27", "Si 4.91 7.03 37.34", "Si 8.64 7.03 37.35", "Si 4.13 16.64 37.63", "Si 9.35 16.61 37.70", "Si 8.71 3.04 37.85", "Si 4.83 3.04 37.86", "Si 4.84 12.91 37.98", "Si 8.69 12.91 38.01", "Si 4.77 -1.61 38.31", "Si 8.75 -1.60 38.32", "Si 8.00 9.10 38.33", "Si 5.54 9.08 38.34", "Si 4.83 -4.07 38.48", "Si 8.69 -4.05 38.50", "Si 8.68 5.20 38.79", "Si 4.86 5.20 38.79", "Si 6.74 13.12 39.33", "Si 10.63 13.10 39.34", "Si 4.79 16.54 39.90", "Si 8.77 1.90 39.94", "Si 4.78 1.89 39.96", "Si 8.74 16.45 40.04", "Si 2.92 5.20 40.09", "Si 6.77 5.06 40.12", "Si 4.20 -0.40 40.28", "Si 9.35 -0.39 40.29", "Si 8.64 9.92 40.43", "Si 4.90 9.80 40.49", "Si 6.71 15.24 40.49", "Si 6.79 20.01 40.62", "Si 10.68 15.17 40.62", "Si 10.60 20.03 40.62", "Si 10.65 11.15 40.71", "Si 6.74 11.26 40.83", "Si 6.78 2.77 40.90", "Si 2.92 2.98 40.92", "Si 4.84 18.67 41.04", "Si 8.70 18.63 41.07", "Si 6.82 6.69 41.81", "Si 2.87 6.76 41.82", "Si 8.68 8.15 41.94"]}, "notes_on_the_results": {"doubts": ["Few or none of the search's random starts led straight to this form, so a lower one may well exist."]}, "run_times": ["search for the boundary's low forms, on Tersoff's potential for silicon (in LAMMPS) and the learned potential PET-MAD, 2 runs: 3,128 to 4,107 s each on 16 vCPUs (AMD EPYC).", "search for the boundary's low forms, on Kumagai's potential for silicon (in LAMMPS) and the learned potential PET-MAD, 2 runs: 3,139 to 4,150 s each on 16 vCPUs (AMD EPYC, Intel Xeon).", "r²SCAN relaxation of the bulk, in our DFT code (2 atoms): 4 s on 16 vCPUs (AMD EPYC).", "r²SCAN relaxation of one form of the boundary, with single points of it and of the perfect crystal, in our DFT code, 3 runs (392 to 396 atoms): 21 to 22 s each on one H100.", "r²SCAN single points of the bicrystal and the perfect crystal, in our DFT code, 3 runs (392 to 396 atoms): 29 to 35 s each on one H100.", "search for the weakest cut, on the learned potential PET-MAD (396 atoms): 541 s on 16 vCPUs (Intel Xeon Platinum 8259CL).", "r²SCAN relaxation and single point of the cleaved cell, in our DFT code, 2 runs (396 atoms): 74 to 82 s each on one H100.", "search for the weakest cut, by annealing on broken bonds and then on the learned potential PET-MAD (396 atoms): 937 s on 16 vCPUs (AMD EPYC 9755).", "HSE06 relaxation of the bulk, in our DFT code (2 atoms): 17 s on 16 vCPUs (AMD EPYC).", "HSE06 single points of the bicrystal and the perfect crystal, in our DFT code (396 atoms): 105 s on one H100.", "HSE06 single point of the cleaved cell, in our DFT code (396 atoms): 154 s on one H100.", "PBEsol relaxation of the bulk, in our DFT code (2 atoms): 4 s on 16 vCPUs (AMD EPYC).", "PBEsol single points of the bicrystal and the perfect crystal, in our DFT code (396 atoms): 26 s on one H100.", "PBEsol single point of the cleaved cell, in our DFT code (396 atoms): 22 s on one H100.", "search for the perfect crystal's weakest flat cut, on the learned potential PET-MAD (68 atoms): 107 s on 8 vCPUs (AMD EPYC).", "r²SCAN relaxation and single point of the cleaved cell, in our DFT code, 2 runs (68 atoms): 961 to 1,334 s each on 16 vCPUs (Intel Xeon)."]}